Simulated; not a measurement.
{"series": "Ordered monolayers: R = octadecyl; bare Cu(111); 4.55 molecules per nm²", "what_changes": "the head", "about": "These values are gathered from the members' own records, and the series may have further members that aren't given here. A pair of members is compared in the methods that have both. The methods disagree on it if two put it in opposite orders, each by more than any stated margin, and it's otherwise too close to tell if one is within that margin. Signs are counted likewise. A percentage is null where the mean size is within the margin. Agreement between methods doesn't show that they're right.", "quantities": [{"quantity": "the energy of the equation, per molecule, in eV", "methods_and_checks": ["Plane-wave PAW DFT in VASP 6.6.1, at 0 K with no vibrations. rev-vdW-DF2 relaxed the structures, and r²SCAN+rVV10, optB88-vdW and BEEF-vdW are single points on those. These calculations missed our marks against measured monolayers, as their changes of work function are off by 69 to 87%, mostly too negative, and their energies are unchecked. A second, harder search of 55 random layers found a packing over 0.1 eV lower for 3 of them, by up to 0.3 eV (16%). It moved their changes of work function, which depend strongly on the packing, by about 0.14 eV (12%) on average, and by up to 1.6 eV."], "members": [{"member": "R–COOH → RCOO* + ½ H₂", "rev-vdW-DF2": -2.06, "r²SCAN+rVV10": -2.3, "optB88-vdW": -2.81, "BEEF-vdW": -1.46}, {"member": "R–C≡CH → RCC* + ½ H₂", "rev-vdW-DF2": -2.13, "r²SCAN+rVV10": -2.41, "optB88-vdW": -2.72, "BEEF-vdW": -1.32}, {"member": "R–NH₂ → RNH₂*", "rev-vdW-DF2": -2.02, "r²SCAN+rVV10": -2.18, "optB88-vdW": -2.65, "BEEF-vdW": -1.42}, {"member": "R–OH → RO* + ½ H₂", "rev-vdW-DF2": -1.68, "r²SCAN+rVV10": -1.89, "optB88-vdW": -2.35, "BEEF-vdW": -1.06}, {"member": "R–PO(OH)₂ → RPO₃* + H₂", "rev-vdW-DF2": -2.07, "r²SCAN+rVV10": -2.41, "optB88-vdW": -2.89, "BEEF-vdW": -1.32}, {"member": "R–PO(OH)₂ → RPO₃H* + ½ H₂", "rev-vdW-DF2": -2.73, "r²SCAN+rVV10": -3.03, "optB88-vdW": -3.5, "BEEF-vdW": -1.8}, {"member": "R–SH → RS* + ½ H₂", "rev-vdW-DF2": -2.57, "r²SCAN+rVV10": -2.8, "optB88-vdW": -3.17, "BEEF-vdW": -1.84}, {"member": "R–SO₃H → RSO₃* + ½ H₂", "rev-vdW-DF2": -2.43, "r²SCAN+rVV10": -2.76, "optB88-vdW": -3.21, "BEEF-vdW": -1.75}], "agreement": {"margin": 0.1, "all methods": {"on_each_member's_sign": {"agree": 8, "disagree": 0}, "on_each_pair's_order": {"agree": 19, "disagree": 2, "too_close_to_tell": 7}}, "r²SCAN+rVV10 against rev-vdW-DF2": {"on_each_member's_sign": {"agree": 8, "disagree": 0}, "on_each_pair's_order": {"agree": 22, "disagree": 0, "too_close_to_tell": 6}, "mean_difference": -0.261, "mean_absolute_difference_as_percent_of_the_mean_size": 11.8, "mean_absolute_difference_in_changes_between_members_as_percent_of_their_mean_size": 18.7}, "optB88-vdW against rev-vdW-DF2": {"on_each_member's_sign": {"agree": 8, "disagree": 0}, "on_each_pair's_order": {"agree": 21, "disagree": 0, "too_close_to_tell": 7}, "mean_difference": -0.701, "mean_absolute_difference_as_percent_of_the_mean_size": 31.7, "mean_absolute_difference_in_changes_between_members_as_percent_of_their_mean_size": 26.7}, "BEEF-vdW against rev-vdW-DF2": {"on_each_member's_sign": {"agree": 8, "disagree": 0}, "on_each_pair's_order": {"agree": 19, "disagree": 0, "too_close_to_tell": 9}, "mean_difference": 0.715, "mean_absolute_difference_as_percent_of_the_mean_size": 32.3, "mean_absolute_difference_in_changes_between_members_as_percent_of_their_mean_size": 33.7}}}, {"quantity": "the change of work function, in eV", "methods_and_checks": ["Plane-wave PAW DFT in VASP 6.6.1, at 0 K with no vibrations. rev-vdW-DF2 relaxed the structures, and r²SCAN+rVV10, optB88-vdW and BEEF-vdW are single points on those. These calculations missed our marks against measured monolayers, as their changes of work function are off by 69 to 87%, mostly too negative, and their energies are unchecked. A second, harder search of 55 random layers found a packing over 0.1 eV lower for 3 of them, by up to 0.3 eV (16%). It moved their changes of work function, which depend strongly on the packing, by about 0.14 eV (12%) on average, and by up to 1.6 eV."], "members": [{"member": "R–COOH → RCOO* + ½ H₂", "rev-vdW-DF2": -1.14, "r²SCAN+rVV10": -1.2, "optB88-vdW": -1.1, "BEEF-vdW": -0.96}, {"member": "R–C≡CH → RCC* + ½ H₂", "rev-vdW-DF2": -1.88, "r²SCAN+rVV10": -1.96, "optB88-vdW": -1.81, "BEEF-vdW": -1.74}, {"member": "R–NH₂ → RNH₂*", "rev-vdW-DF2": -2.8, "r²SCAN+rVV10": -2.89, "optB88-vdW": -2.65, "BEEF-vdW": -2.73}, {"member": "R–OH → RO* + ½ H₂", "rev-vdW-DF2": -1.64, "r²SCAN+rVV10": -1.67, "optB88-vdW": -1.6, "BEEF-vdW": -1.5}, {"member": "R–PO(OH)₂ → RPO₃* + H₂", "rev-vdW-DF2": -1.16, "r²SCAN+rVV10": -1.15, "optB88-vdW": -1.07, "BEEF-vdW": -0.92}, {"member": "R–PO(OH)₂ → RPO₃H* + ½ H₂", "rev-vdW-DF2": -1.01, "r²SCAN+rVV10": -1.05, "optB88-vdW": -0.96, "BEEF-vdW": -0.84}, {"member": "R–SH → RS* + ½ H₂", "rev-vdW-DF2": -1.09, "r²SCAN+rVV10": -1.12, "optB88-vdW": -1.02, "BEEF-vdW": -0.92}, {"member": "R–SO₃H → RSO₃* + ½ H₂", "rev-vdW-DF2": -1.46, "r²SCAN+rVV10": -1.51, "optB88-vdW": -1.45, "BEEF-vdW": -1.27}], "agreement": {"margin": 0.3, "all methods": {"on_each_member's_sign": {"agree": 8, "disagree": 0}, "on_each_pair's_order": {"agree": 19, "disagree": 0, "too_close_to_tell": 9}}, "r²SCAN+rVV10 against rev-vdW-DF2": {"on_each_member's_sign": {"agree": 8, "disagree": 0}, "on_each_pair's_order": {"agree": 19, "disagree": 0, "too_close_to_tell": 9}, "mean_difference": -0.0463, "mean_absolute_difference_as_percent_of_the_mean_size": 3.2, "mean_absolute_difference_in_changes_between_members_as_percent_of_their_mean_size": 5.7}, "optB88-vdW against rev-vdW-DF2": {"on_each_member's_sign": {"agree": 8, "disagree": 0}, "on_each_pair's_order": {"agree": 19, "disagree": 0, "too_close_to_tell": 9}, "mean_difference": 0.065, "mean_absolute_difference_as_percent_of_the_mean_size": 4.3, "mean_absolute_difference_in_changes_between_members_as_percent_of_their_mean_size": 7.3}, "BEEF-vdW against rev-vdW-DF2": {"on_each_member's_sign": {"agree": 8, "disagree": 0}, "on_each_pair's_order": {"agree": 19, "disagree": 0, "too_close_to_tell": 9}, "mean_difference": 0.162, "mean_absolute_difference_as_percent_of_the_mean_size": 10.7, "mean_absolute_difference_in_changes_between_members_as_percent_of_their_mean_size": 8.5}}}]}